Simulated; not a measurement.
{"subject": "Diffusion of Si along the (11-23)[1-100] symmetric tilt boundary of Ru (hcp)", "series": ["Solutes and the host's own atoms diffusing along the (11-23)[1-100] symmetric tilt boundary of Ru (hcp), in which the moving element changes", "Diffusion of Si along grain boundaries of Ru (hcp), in which the boundary changes", "Diffusion of Si along the (11-23)[1-100] symmetric tilt boundary of metals, in which the host changes"], "method": "Plane-wave PAW r²SCAN, at a cutoff of 450 eV, with no spin–orbit coupling, zero-point energy, tunnelling or entropy. The periodic cell has 156 sites and one defect, 9.2 Å from its images. Its size is fixed, as are the atoms at its second boundary, 13.0 Å away. The perfect crystal's cell has 96 sites, and meshes that are about as dense. A learned potential proposed the defect's forms and the hops between them, some of several atoms at once, within about 4.5 Å of the boundary. An optimiser of ours then relaxed on r²SCAN's forces the forms that might be lowest, and the forms and saddles of the lowest routes, aiming at 0.03 eV/Å, on 4 k-points and with a Gaussian smearing of 0.25 eV. Those runs had no spin. It passed by those of the host's hops that the potential, corrected by the case's DFT results, put about 0.3 eV or more under their route's top. Hops in which atoms pass from site to site in a ring round the cell were left out. Each relaxed hop was traced from end to end, in steps that move no atom by more than about 1 Å, so a short one may have no points but its ends and its top. No frequencies were calculated. Each energy is a single point on 25 k-points, with a search for lower electronic states, extrapolated from a smearing of 0.15 eV. There the program solves a few k-points and interpolates to the rest, and the search's trials take a coarser mesh. The other methods are such single points on r²SCAN's deciding structures, on 25 k-points, scaled to their own volume of Ru: PBEsol (360 eV, lengths × 0.9954) and RPBE (360 eV, lengths × 1.0116). Lengths, charges and moments are r²SCAN's. A route is a chain of hops that carries Si on without end, at least partly along the named direction, and its migration barrier is its highest point over that defect's lowest form. A guest and its vacancy or extra atom travel together, within about half the cell's width, so routes on which they part are left out. Each activation energy counts from the lowest state in its own cell, so where the boundary binds the mover it can have a higher one than the crystal and still carry more. An activation energy adds the cost of forming that defect from the lowest state of Si in the same cell, with the host's atoms taken from or given to the perfect crystal.", "known_errors": "In random cases without a gap, a second search, twice as hard and on another potential, changed the easiest direction's value by 0.03 eV on average (2% of the mean value), and by over 0.1 eV in 4 of 32, and the other direction's by 0.02 eV on average (1% of the mean value), and by over 0.1 eV in 3 of 32. In tests, mostly of metals' grain boundaries, a new search in a cell of about twice the area changed the easiest direction's value by 0.15 eV on average (8% of the mean value), and by over 0.1 eV in 7 of 12, and the other direction's by 0.13 eV on average (6% of the mean value), and by over 0.1 eV in 3 of 11. One ordered boundary or interface at 0 K isn't a real one, which is more disordered and has many routes.", "lab_check": "This sort missed its lab check, of activation energies in metals. Differences between guests in one metal were off by 0.41 eV, or 148% of their measured size. Differences between metals' self-diffusion were off by 0.50 eV, or 54% of their measured size. Most guests' measurements are of the triple product, which includes segregation, and were compared with the route's top over the guest in the perfect crystal. The median of three of our higher-energy boundaries stood for a polycrystal. Each was taken in its easiest direction, though a real polycrystal needs the harder ones too.", "clean_boundary": {"method": "r²SCAN", "crystal": "hcp", "disorientation_deg": 87.18, "energy_J_m2": 1.886, "excess_volume_A": 0.29, "work_of_separation_J_m2": 5.13, "roomiest_hole_radius_A": 2.09, "roomiest_hole_radius_in_the_bulk_A": 1.89, "repeat_in_coincidence_cells": 1, "found_by": "A search of 1,621 trials on interatomic potentials, ranked by the learned PET-MAD, varied the grains' slide, the boundary's number of atoms and its repeat, at the crystal's composition. r²SCAN relaxed the lowest candidates, and this is the lowest of those that ended soundly, or the simplest that ties with it."}, "doubts": ["Some of these results are doubtful; see the notes after them."], "in_the_perfect_crystal": [{"defect": "Si on a site", "searched": {"PET-MAD": {"starts": 5, "forms": 1}, "r²SCAN": {"forms": 1}}, "forms": [{"form": "A", "Si": {"neighbours_A": {"Ru": [2.64, 2.64, 2.64, 2.64, 2.64, 2.64, 2.71, 2.71, 2.71, 2.71, 2.71, 2.72]}, "next_atom_beyond_those_A": 3.78, "Voronoi_volume_A3": 13.5, "from_the_nearest_Ru_site_A": 0.0, "Bader_charge_e": 0.35}, "over_the_lowest_form_eV": {"r²SCAN": 0.0}}], "lowest_form_over_the_lowest_state_of_Si_here_eV": {"r²SCAN": 0.0, "PBEsol": 0.0, "RPBE": 0.0}}, {"defect": "Si in place of Ru, with one Ru vacancy", "searched": {"PET-MAD": {"starts": 40, "forms": 11, "paths": 30}, "r²SCAN": {"forms": 4, "paths": 2, "further_tops_looked_at": 1}}, "forms": [{"form": "A", "Si": {"neighbours_A": {"Ru": [2.61, 2.61, 2.66, 2.66, 2.66, 2.66, 2.66, 2.7, 2.7, 2.73, 2.73]}, "next_atom_beyond_those_A": 3.77, "Voronoi_volume_A3": 14.5, "from_the_nearest_Ru_site_A": 0.02, "Bader_charge_e": 0.31}, "emptiest_Ru_site_before_it_was_emptied": {"neighbours_A": {"Ru": [2.64, 2.64, 2.64, 2.64, 2.64, 2.64, 2.7, 2.7, 2.7, 2.7, 2.7, 2.7]}, "next_atom_beyond_those_A": 3.78, "Voronoi_volume_A3": 13.5}, "nearest_atom_to_that_site_now_A": 2.6, "Si_to_that_A": 2.62, "over_the_lowest_form_eV": {"r²SCAN": 0.0}}, {"form": "B", "Si": {"neighbours_A": {"Ru": [2.63, 2.63, 2.63, 2.63, 2.64, 2.64, 2.66, 2.68, 2.73, 2.74, 2.75]}, "next_atom_beyond_those_A": 3.75, "Voronoi_volume_A3": 14.5, "from_the_nearest_Ru_site_A": 0.04, "Bader_charge_e": 0.3}, "emptiest_Ru_site_before_it_was_emptied": {"neighbours_A": {"Ru": [2.64, 2.64, 2.64, 2.64, 2.64, 2.64, 2.7, 2.7, 2.7, 2.7, 2.7, 2.7]}, "next_atom_beyond_those_A": 3.78, "Voronoi_volume_A3": 13.5}, "nearest_atom_to_that_site_now_A": 2.61, "Si_to_that_A": 2.71, "over_the_lowest_form_eV": {"r²SCAN": 0.09}}], "lowest_form_over_the_lowest_state_of_Si_here_eV": {"r²SCAN": 2.53, "PBEsol": 2.74, "RPBE": 2.38}, "main_hops": [{"hop": 1, "between_forms": ["A", "A"], "atoms_that_move_A": [["Si", 2.6]], "Si_at_the_top": {"neighbours_A": {"Ru": [2.37, 2.37, 2.37, 2.37]}, "next_atom_beyond_those_A": 2.99, "Voronoi_volume_A3": 16.8, "Bader_charge_e": 0.76}, "top_over_its_two_ends_eV": {"r²SCAN": [0.66, 0.66]}, "top_over_the_lowest_form_eV": {"r²SCAN": 0.66}}, {"hop": 2, "between_forms": ["A", "B"], "atoms_that_move_A": [["Ru", 2.58]], "Ru_at_the_top": {"neighbours_A": {"Si": [2.35], "Ru": [2.42, 2.5, 2.63, 2.79, 2.83]}, "next_atom_beyond_those_A": 3.06, "Voronoi_volume_A3": 17.2, "Bader_charge_e": -0.17}, "top_over_its_two_ends_eV": {"r²SCAN": [1.79, 1.7]}, "top_over_the_lowest_form_eV": {"r²SCAN": 1.79}}], "lowest_route_in_any_direction": {"hops_in_a_repeat": 6, "repeat_A": 4.26, "highest_hop": 2, "migration_barrier_eV": {"r²SCAN": 1.79, "PBEsol": 1.88, "RPBE": 1.64}}}, {"defect": "Si as an interstitial, or on a site beside an interstitial Ru atom", "not_calculated": "The learned potential put this defect's forms, and any routes that it found, over 1 eV above another's."}], "at_the_boundary": [{"defect": "Si on a site", "searched": {"PET-MAD": {"starts": 25, "forms": 9}, "r²SCAN": {"forms": 2}}, "forms": [{"form": "A", "Si": {"height_A": 0.74, "neighbours_A": {"Ru": [2.44, 2.48, 2.49, 2.52, 2.53, 2.64, 2.7, 2.76, 2.83, 2.86]}, "next_atom_beyond_those_A": 3.51, "Voronoi_volume_A3": 14.1, "from_the_nearest_Ru_site_A": 0.26, "Bader_charge_e": 0.51}, "over_the_lowest_form_eV": {"r²SCAN": 0.0}}, {"form": "B", "Si": {"height_A": 1.3, "neighbours_A": {"Ru": [2.41, 2.51, 2.53, 2.56, 2.57, 2.58, 2.62, 2.68, 2.68]}, "next_atom_beyond_those_A": 3.13, "Voronoi_volume_A3": 13.7, "from_the_nearest_Ru_site_A": 0.13, "Bader_charge_e": 0.49}, "over_the_lowest_form_eV": {"r²SCAN": 0.03}}], "lowest_form_over_the_lowest_state_of_Si_here_eV": {"r²SCAN": 0.0, "PBEsol": 0.0, "RPBE": 0.0}}, {"defect": "Si in place of Ru, with one Ru vacancy", "searched": {"PET-MAD": {"starts": 292, "forms": 302, "paths": 868}, "r²SCAN": {"forms": 19, "paths": 14, "further_tops_looked_at": 13}}, "forms": [{"form": "A", "Si": {"height_A": 0.79, "neighbours_A": {"Ru": [2.42, 2.44, 2.48, 2.5, 2.54, 2.58, 2.7, 2.78, 2.84]}, "next_atom_beyond_those_A": 3.43, "Voronoi_volume_A3": 14.4, "from_the_nearest_Ru_site_A": 0.25, "Bader_charge_e": 0.5}, "emptiest_Ru_site_before_it_was_emptied": {"height_A": 0.58, "neighbours_A": {"Ru": [2.49, 2.52, 2.54, 2.63, 2.68, 2.68, 2.74, 2.74, 2.78, 2.94, 3.2, 3.23]}, "next_atom_beyond_those_A": 3.66, "Voronoi_volume_A3": 14.6}, "nearest_atom_to_that_site_now_A": 2.32, "Si_to_that_A": 2.84, "over_the_lowest_form_eV": {"r²SCAN": 0.0}}, {"form": "B", "Si": {"height_A": 0.11, "neighbours_A": {"Ru": [2.36, 2.36, 2.48, 2.57, 2.6, 2.65, 2.71, 2.74]}, "next_atom_beyond_those_A": 3.31, "Voronoi_volume_A3": 15.3, "from_the_nearest_Ru_site_A": 0.95, "Bader_charge_e": 0.55}, "emptiest_Ru_site_before_it_was_emptied": {"height_A": 0.58, "neighbours_A": {"Ru": [2.49, 2.52, 2.54, 2.63, 2.68, 2.68, 2.74, 2.74, 2.78, 2.94, 3.2, 3.23]}, "next_atom_beyond_those_A": 3.66, "Voronoi_volume_A3": 14.6}, "nearest_atom_to_that_site_now_A": 2.2, "Si_to_that_A": 2.2, "over_the_lowest_form_eV": {"r²SCAN": 0.02}}, {"form": "C", "Si": {"height_A": 1.27, "neighbours_A": {"Ru": [2.4, 2.52, 2.53, 2.57, 2.58, 2.61, 2.61, 2.69, 2.7, 2.99]}, "next_atom_beyond_those_A": 3.59, "Voronoi_volume_A3": 13.9, "from_the_nearest_Ru_site_A": 0.09, "Bader_charge_e": 0.45}, "emptiest_Ru_site_before_it_was_emptied": {"height_A": 0.58, "neighbours_A": {"Ru": [2.49, 2.52, 2.54, 2.63, 2.68, 2.68, 2.74, 2.74, 2.78, 2.94, 3.2, 3.23]}, "next_atom_beyond_those_A": 3.66, "Voronoi_volume_A3": 14.6}, "nearest_atom_to_that_site_now_A": 2.3, "Si_to_that_A": 3.32, "over_the_lowest_form_eV": {"r²SCAN": 0.34}}, {"form": "D", "Si": {"height_A": 0.75, "neighbours_A": {"Ru": [2.47, 2.47, 2.48, 2.49, 2.54, 2.62, 2.72, 2.78, 2.8, 2.87]}, "next_atom_beyond_those_A": 3.49, "Voronoi_volume_A3": 14.1, "from_the_nearest_Ru_site_A": 0.28, "Bader_charge_e": 0.5}, "emptiest_Ru_site_before_it_was_emptied": {"height_A": 1.21, "neighbours_A": {"Ru": [2.43, 2.57, 2.57, 2.61, 2.62, 2.67, 2.68, 2.68, 2.73, 2.92, 3.23]}, "next_atom_beyond_those_A": 3.66, "Voronoi_volume_A3": 14.2}, "nearest_atom_to_that_site_now_A": 2.23, "Si_to_that_A": 3.56, "over_the_lowest_form_eV": {"r²SCAN": 0.48}}, {"form": "E", "Si": {"height_A": 1.3, "neighbours_A": {"Ru": [2.41, 2.51, 2.53, 2.54, 2.56, 2.59, 2.63, 2.66, 2.69]}, "next_atom_beyond_those_A": 3.11, "Voronoi_volume_A3": 13.6, "from_the_nearest_Ru_site_A": 0.11, "Bader_charge_e": 0.49}, "emptiest_Ru_site_before_it_was_emptied": {"height_A": 2.03, "neighbours_A": {"Ru": [2.52, 2.57, 2.64, 2.66, 2.68, 2.68, 2.7, 2.73, 2.75, 2.77, 2.8, 3.2]}, "next_atom_beyond_those_A": 3.7, "Voronoi_volume_A3": 14.2}, "nearest_atom_to_that_site_now_A": 2.09, "Si_to_that_A": 4.35, "over_the_lowest_form_eV": {"r²SCAN": 0.88}}, {"form": "F", "Si": {"height_A": 0.41, "neighbours_A": {"Ru": [2.27, 2.34, 2.38, 2.39, 2.42, 2.58, 2.59]}, "next_atom_beyond_those_A": 3.38, "Voronoi_volume_A3": 14.9, "from_the_nearest_Ru_site_A": 1.86, "Bader_charge_e": 0.87}, "emptiest_Ru_site_before_it_was_emptied": {"height_A": 0.58, "neighbours_A": {"Ru": [2.49, 2.52, 2.54, 2.63, 2.68, 2.68, 2.74, 2.74, 2.78, 2.94, 3.2, 3.23]}, "next_atom_beyond_those_A": 3.66, "Voronoi_volume_A3": 14.6}, "nearest_atom_to_that_site_now_A": 2.08, "Si_to_that_A": 2.08, "over_the_lowest_form_eV": {"r²SCAN": 1.08}}], "lowest_form_over_the_lowest_state_of_Si_here_eV": {"r²SCAN": 1.29, "PBEsol": 1.46, "RPBE": 1.21}, "main_hops": [{"hop": 1, "between_forms": ["F", "D"], "atoms_that_move_A": [["Si", 1.91]], "Si_at_the_top": {"height_A": 0.45, "neighbours_A": {"Ru": [2.26, 2.28, 2.36, 2.36, 2.53, 2.73]}, "next_atom_beyond_those_A": 3.11, "Voronoi_volume_A3": 15.3, "Bader_charge_e": 0.92}, "top_over_its_two_ends_eV": {"r²SCAN": [0.25, 0.85]}, "top_over_the_lowest_form_eV": {"r²SCAN": 1.33}}, {"hop": 2, "between_forms": ["one that isn't listed", "one that isn't listed"], "atoms_that_move_A": [["Ru", 2.06]], "Ru_at_the_top": {"height_A": 0.34, "neighbours_A": {"Ru": [2.47, 2.53, 2.61, 2.64, 2.83, 2.93]}, "next_atom_beyond_those_A": 3.21, "Voronoi_volume_A3": 18.2, "Bader_charge_e": 0.13, "moment_muB": 0.84}, "top_over_the_lowest_form_eV": {"r²SCAN": 1.45}}, {"hop": 3, "between_forms": ["C", "E"], "atoms_that_move_A": [["Ru", 2.03]], "Ru_at_the_top": {"height_A": 0.88, "neighbours_A": {"Ru": [2.49, 2.5, 2.57, 2.59, 2.8, 2.81, 2.88, 3.11]}, "next_atom_beyond_those_A": 3.31, "Voronoi_volume_A3": 17.3, "Bader_charge_e": 0.04}, "top_over_its_two_ends_eV": {"r²SCAN": [1.12, 0.57]}, "top_over_the_lowest_form_eV": {"r²SCAN": 1.46}}], "lowest_route_along_[1-100]": {"hops_in_a_repeat": 16, "repeat_A": {"[1-100]": 2.34, "[11-2-2]": 5.88}, "highest_hop": 3, "migration_barrier_eV": {"r²SCAN": 1.46, "PBEsol": 1.46, "RPBE": 1.34}}, "lowest_route_along_[11-2-2]": {"hops_in_a_repeat": 16, "repeat_A": {"[1-100]": 2.34, "[11-2-2]": 5.88}, "highest_hop": 3, "migration_barrier_eV": {"r²SCAN": 1.46, "PBEsol": 1.46, "RPBE": 1.34}}}, {"defect": "Si as an interstitial, or on a site beside an interstitial Ru atom", "searched": {"PET-MAD": {"starts": 159, "forms": 53, "paths": 542}, "r²SCAN": {"forms": 9, "paths": 10, "further_tops_looked_at": 13}}, "forms": [{"form": "A", "Si": {"height_A": 0.27, "neighbours_A": {"Ru": [2.26, 2.27, 2.31, 2.36, 2.38, 2.49, 2.5, 2.57]}, "next_atom_beyond_those_A": 3.01, "Voronoi_volume_A3": 11.6, "from_the_nearest_Ru_site_A": 1.82, "Bader_charge_e": 1.01}, "host_atoms_well_off_their_sites": 1, "over_the_lowest_form_eV": {"r²SCAN": 0.0}}, {"form": "B", "Si": {"height_A": 0.0, "neighbours_A": {"Ru": [2.28, 2.28, 2.3, 2.3, 2.36, 2.36, 2.53, 2.53, 2.91, 2.92]}, "next_atom_beyond_those_A": 3.9, "Voronoi_volume_A3": 10.8, "from_the_nearest_Ru_site_A": 2.08, "Bader_charge_e": 1.06}, "over_the_lowest_form_eV": {"r²SCAN": 0.07}}, {"form": "C", "Si": {"height_A": 0.01, "neighbours_A": {"Ru": [2.29, 2.29, 2.29, 2.35, 2.35]}, "next_atom_beyond_those_A": 2.67, "Voronoi_volume_A3": 12.1, "from_the_nearest_Ru_site_A": 1.88, "Bader_charge_e": 1.04}, "over_the_lowest_form_eV": {"r²SCAN": 0.24}}, {"form": "D", "Si": {"height_A": 0.83, "neighbours_A": {"Ru": [2.4, 2.47, 2.54, 2.55, 2.58, 2.62, 2.62, 2.69, 2.72, 2.72]}, "next_atom_beyond_those_A": 3.57, "Voronoi_volume_A3": 13.6, "from_the_nearest_Ru_site_A": 0.37, "Bader_charge_e": 0.51}, "Ru_atom_farthest_off_a_site": {"height_A": 0.1, "neighbours_A": {"Ru": [2.33, 2.38, 2.47, 2.56, 2.61, 2.63, 2.65, 2.66, 2.89]}, "next_atom_beyond_those_A": 3.12, "Voronoi_volume_A3": 13.5, "from_the_nearest_Ru_site_A": 1.29}, "Si_to_that_A": 4.05, "host_atoms_well_off_their_sites": 3, "over_the_lowest_form_eV": {"r²SCAN": 0.98}}], "lowest_form_over_the_lowest_state_of_Si_here_eV": {"r²SCAN": 0.69, "PBEsol": 0.77, "RPBE": 0.61}, "main_hops": [{"hop": 1, "between_forms": ["A", "A"], "atoms_that_move_A": [["Si", 3.79], ["Ru", 0.94], ["Ru", 0.94]], "Si_at_the_top": {"height_A": 0.01, "neighbours_A": {"Ru": [2.26, 2.34, 2.35, 2.39, 2.39, 2.73, 2.74]}, "next_atom_beyond_those_A": 3.45, "Voronoi_volume_A3": 13.9, "Bader_charge_e": 0.95}, "top_over_its_two_ends_eV": {"r²SCAN": [0.95, 0.95]}, "top_over_the_lowest_form_eV": {"r²SCAN": 0.95}}, {"hop": 2, "between_forms": ["D", "C"], "atoms_that_move_A": [["Ru", 2.64], ["Si", 2.37], ["Ru", 2.36], ["Ru", 1.27], ["Ru", 1.22]], "Si_at_the_top": {"height_A": 0.1, "neighbours_A": {"Ru": [2.34, 2.34, 2.45, 2.46, 2.61, 2.62, 2.63, 2.65, 2.75]}, "next_atom_beyond_those_A": 3.46, "Voronoi_volume_A3": 13.5, "Bader_charge_e": 0.73}, "top_over_its_two_ends_eV": {"r²SCAN": [0.79, 1.53]}, "top_over_the_lowest_form_eV": {"r²SCAN": 1.77}}], "lowest_route_along_[1-100]": {"hops_in_a_repeat": 3, "repeat_A": {"[1-100]": 4.68, "[11-2-2]": 0.0}, "highest_hop": 1, "migration_barrier_eV": {"r²SCAN": 0.95, "PBEsol": 0.98, "RPBE": 0.89}}, "lowest_route_along_[11-2-2]": {"hops_in_a_repeat": 5, "repeat_A": {"[1-100]": 2.34, "[11-2-2]": 5.88}, "highest_hop": 2, "migration_barrier_eV": {"r²SCAN": 1.77, "PBEsol": 1.89, "RPBE": 1.67}}}], "result": {"in the perfect crystal": {"carried_in_r²SCAN_by": "Si in place of Ru, with one Ru vacancy", "activation_energy_eV": {"r²SCAN": 4.32, "PBEsol": 4.62, "RPBE": 4.01}}, "along [1-100]": {"carried_in_r²SCAN_by": "Si as an interstitial, or on a site beside an interstitial Ru atom", "activation_energy_eV": {"r²SCAN": 1.64, "PBEsol": 1.76, "RPBE": 1.5}}, "along [11-2-2]": {"carried_in_r²SCAN_by": "Si as an interstitial, or on a site beside an interstitial Ru atom", "activation_energy_eV": {"r²SCAN": 2.46, "PBEsol": 2.66, "RPBE": 2.28}}, "segregation_energy_eV_negative_if_bound": {"r²SCAN": -1.02, "PBEsol": -1.06, "RPBE": -0.97}, "easiest_top_over_the_lowest_state_in_the_perfect_crystal_eV": {"r²SCAN": 0.62, "PBEsol": 0.7, "RPBE": 0.52}, "easiest_direction_less_the_perfect_crystal_eV": {"r²SCAN": -2.68, "PBEsol": -2.86, "RPBE": -2.52}, "agreement": "The methods agree on the sign. In r²SCAN, PBEsol and RPBE the activation energy is lower along the boundary. They span 0.34 eV, or 12% of the largest.", "with_the_segregation_energy_counted": {"about": "That difference plus the segregation energy is the change in the activation energy of the flux of Si, while it's dilute and in equilibrium with the perfect crystal. A strongly bound one soon fills its sites, and then gains less.", "easiest_direction_less_the_perfect_crystal_eV": {"r²SCAN": -3.7, "PBEsol": -3.92, "RPBE": -3.49}, "agreement": "The methods agree on the sign. In r²SCAN, PBEsol and RPBE that flux has a lower activation energy along the boundary. They span 0.43 eV, or 11% of the largest."}, "log10_rates": {"about": "The common logarithm of (kT/h) exp(−E/kT), per second, with that activation energy as E. The prefactor is assumed, and entropies and correlation are left out, so it may be off by a few powers of ten.", "at_100_C": {"easiest direction": {"r²SCAN": -9.3, "PBEsol": -10.9, "RPBE": -7.4, "spread": 3.5}, "perfect crystal": {"r²SCAN": -45.5, "PBEsol": -49.5, "RPBE": -41.3, "spread": 8.2}}, "at_400_C": {"easiest direction": {"r²SCAN": 0.9, "PBEsol": -0.0, "RPBE": 1.9, "spread": 1.9}, "perfect crystal": {"r²SCAN": -19.2, "PBEsol": -21.4, "RPBE": -16.9, "spread": 4.5}}}}, "structures": {"of": "Si as an interstitial, or on a site beside an interstitial Ru atom, at the boundary, relaxed in r²SCAN", "cell_A": [[7.0255, -5.8839, 0.0], [7.0255, 5.8839, 0.0], [0.0, 0.0, 26.038]], "boundary_at_z_A": 13.02, "symbols": "Ru Ru Ru Ru Ru Ru Ru Ru Ru Ru Ru Ru Ru Ru Ru Ru Ru Ru Ru Ru Ru Ru Ru Ru Ru Ru Ru Ru Ru Ru Ru Ru Ru Ru Ru Ru Ru Ru Ru Ru Ru Ru Ru Ru Ru Ru Ru Ru Ru Ru Ru Ru Ru Ru Ru Ru Ru Ru Ru Ru Ru Ru Ru Ru Ru Ru Ru Ru Ru Ru Ru Ru Ru Ru Ru Ru Ru Ru Ru Ru Ru Ru Ru Ru Ru Ru Ru Ru Ru Ru Ru Ru Ru Ru Ru Ru Ru Ru Ru Ru Ru Ru Ru Ru Ru Ru Ru Ru Ru Ru Ru Ru Ru Ru Ru Ru Ru Ru Ru Ru Ru Ru Ru Ru Ru Ru Ru Ru Ru Ru Ru Ru Ru Ru Ru Ru Ru Ru Ru Ru Ru Ru Ru Ru Ru Ru Ru Ru Ru Ru Ru Ru Ru Ru Ru Ru Si", "lowest_form_A": [[2.34, 2.72, 0.0], [1.21, 0.24, 0.58], [-0.11, 3.74, 1.21], [3.74, 1.25, 1.69], [0.95, 1.25, 24.35], [0.11, 3.74, 24.83], [3.48, 0.24, 25.46], [7.02, 2.72, 0.0], [5.89, 0.24, 0.58], [4.57, 3.74, 1.21], [8.42, 1.25, 1.69], [5.63, 1.25, 24.35], [4.79, 3.74, 24.83], [8.16, 0.24, 25.46], [11.71, 2.72, 0.0], [10.58, 0.24, 0.58], [9.26, 3.74, 1.21], [13.1, 1.25, 1.69], [10.31, 1.25, 24.35], [9.48, 3.74, 24.83], [12.84, 0.24, 25.46], [2.17, 4.59, 2.02], [1.37, 2.12, 2.55], [-0.18, 5.54, 3.07], [-0.97, 3.09, 3.58], [-0.17, 0.59, 4.06], [1.37, 3.99, 4.53], [2.15, 1.52, 5.01], [-0.97, 4.93, 5.51], [-0.18, 2.45, 5.99], [3.7, -0.03, 6.48], [2.15, 3.37, 6.98], [1.37, 0.9, 7.45], [-0.2, 4.29, 7.96], [3.71, 1.83, 8.44], [2.15, 5.24, 8.92], [1.36, 2.75, 9.39], [2.15, 0.27, 9.87], [-0.98, 3.69, 10.44], [-0.18, 1.2, 10.89], [1.33, 4.58, 11.34], [2.19, 2.09, 11.78], [-1.12, 5.52, 12.35], [-0.0, 3.02, 13.07], [1.13, 5.6, 13.62], [2.44, 2.16, 14.26], [-1.32, 4.71, 14.71], [0.18, 1.39, 15.22], [1.0, 3.79, 15.61], [2.54, 0.42, 16.17], [3.33, 2.84, 16.64], [2.54, 5.31, 17.12], [0.98, 1.92, 17.65], [0.2, 4.37, 18.1], [3.32, 0.96, 18.59], [2.54, 3.44, 19.07], [0.97, 0.03, 19.56], [0.18, 2.5, 20.06], [0.96, 4.98, 20.54], [2.53, 1.57, 21.03], [-1.38, 4.03, 21.52], [0.17, 0.62, 21.97], [0.97, 3.11, 22.46], [0.18, 5.56, 22.97], [3.31, 2.14, 23.49], [2.52, 4.6, 24.02], [6.85, 4.59, 2.02], [6.05, 2.12, 2.55], [4.5, 5.54, 3.07], [3.71, 3.08, 3.58], [4.51, 0.59, 4.06], [6.06, 3.99, 4.52], [6.84, 1.52, 5.01], [3.72, 4.93, 5.51], [4.5, 2.45, 6.0], [8.39, -0.03, 6.49], [6.84, 3.36, 6.96], [6.05, 0.88, 7.46], [4.48, 4.3, 7.95], [8.39, 1.83, 8.45], [6.85, 5.23, 8.88], [6.05, 2.73, 9.37], [6.82, 0.26, 9.89], [3.68, 3.7, 10.43], [4.5, 1.22, 10.91], [5.97, 4.62, 11.19], [6.84, 2.05, 11.77], [3.66, 5.53, 12.43], [4.47, 2.96, 12.9], [6.03, 6.33, 13.25], [7.23, 2.03, 14.28], [3.3, 4.64, 14.71], [4.85, 1.3, 15.11], [5.64, 3.77, 15.6], [7.24, 0.35, 16.18], [8.02, 2.83, 16.64], [7.2, 5.3, 17.13], [5.66, 1.93, 17.58], [4.88, 4.39, 18.08], [8.0, 0.95, 18.58], [7.22, 3.43, 19.06], [5.66, 0.02, 19.55], [4.87, 2.51, 20.04], [5.65, 4.98, 20.53], [7.22, 1.57, 21.03], [3.31, 4.03, 21.52], [4.86, 0.63, 21.97], [5.66, 3.11, 22.45], [4.87, 5.56, 22.97], [7.99, 2.14, 23.49], [7.2, 4.6, 24.02], [11.54, 4.59, 2.02], [10.74, 2.12, 2.55], [9.19, 5.54, 3.07], [8.39, 3.09, 3.58], [9.19, 0.59, 4.06], [10.74, 3.99, 4.53], [11.52, 1.52, 5.01], [8.4, 4.93, 5.5], [9.18, 2.45, 6.0], [13.07, -0.03, 6.48], [11.52, 3.37, 6.97], [10.73, 0.89, 7.45], [9.16, 4.3, 7.96], [13.07, 1.82, 8.44], [11.53, 5.22, 8.91], [10.7, 2.75, 9.4], [11.47, 0.31, 9.87], [8.4, 3.67, 10.43], [9.19, 1.2, 11.01], [10.72, 4.61, 11.31], [11.54, 2.1, 11.8], [8.36, 5.52, 12.25], [9.43, 3.11, 13.07], [10.48, 5.64, 13.64], [11.77, 2.36, 14.27], [8.08, 4.76, 14.8], [9.56, 1.3, 15.08], [10.32, 3.84, 15.64], [11.91, 0.38, 16.06], [12.68, 2.85, 16.68], [11.9, 5.33, 17.13], [10.35, 1.91, 17.58], [9.56, 4.38, 18.1], [12.67, 0.96, 18.56], [11.89, 3.44, 19.08], [10.34, 0.03, 19.55], [9.55, 2.51, 20.04], [10.33, 4.99, 20.53], [11.9, 1.56, 21.02], [7.99, 4.03, 21.52], [9.54, 0.62, 21.97], [10.34, 3.11, 22.46], [9.55, 5.56, 22.97], [12.68, 2.14, 23.49], [11.88, 4.6, 24.02], [13.58, -1.88, 13.29]], "top_of_the_easiest_route_A": [[2.34, 2.72, 0.0], [1.21, 0.24, 0.58], [-0.11, 3.74, 1.21], [3.74, 1.25, 1.69], [0.95, 1.25, 24.35], [0.11, 3.74, 24.83], [3.48, 0.24, 25.46], [7.02, 2.72, 0.0], [5.89, 0.24, 0.58], [4.57, 3.74, 1.21], [8.42, 1.25, 1.69], [5.63, 1.25, 24.35], [4.79, 3.74, 24.83], [8.16, 0.24, 25.46], [11.71, 2.72, 0.0], [10.58, 0.24, 0.58], [9.26, 3.74, 1.21], [13.1, 1.25, 1.69], [10.31, 1.25, 24.35], [9.48, 3.74, 24.83], [12.84, 0.24, 25.46], [2.18, 4.59, 2.02], [1.39, 2.13, 2.54], [-0.16, 5.55, 3.07], [-0.94, 3.1, 3.58], [-0.14, 0.6, 4.06], [1.41, 4.01, 4.52], [2.19, 1.55, 5.0], [-0.92, 4.96, 5.5], [-0.13, 2.48, 5.99], [3.76, -0.01, 6.47], [2.21, 3.41, 6.96], [1.44, 0.93, 7.45], [-0.12, 4.33, 7.94], [3.78, 1.89, 8.41], [2.26, 5.26, 8.96], [1.44, 2.8, 9.4], [2.24, 0.34, 9.87], [-0.85, 3.77, 10.4], [-0.09, 1.24, 10.9], [1.46, 4.64, 11.41], [2.26, 2.15, 11.8], [-1.09, 5.56, 12.34], [-0.04, 3.08, 13.02], [0.97, 5.56, 13.76], [2.34, 2.13, 14.25], [-1.43, 4.66, 14.74], [0.11, 1.31, 15.2], [0.88, 3.73, 15.64], [2.4, 0.32, 16.14], [3.22, 2.78, 16.67], [2.45, 5.28, 17.17], [0.89, 1.87, 17.65], [0.12, 4.35, 18.11], [3.24, 0.92, 18.6], [2.46, 3.4, 19.08], [0.91, -0.0, 19.55], [0.12, 2.47, 20.06], [0.92, 4.96, 20.54], [2.49, 1.54, 21.03], [-1.41, 4.01, 21.53], [0.14, 0.6, 21.98], [0.94, 3.1, 22.46], [0.16, 5.55, 22.97], [3.3, 2.13, 23.5], [2.5, 4.59, 24.02], [6.86, 4.59, 2.02], [6.07, 2.13, 2.54], [4.52, 5.55, 3.07], [3.74, 3.1, 3.58], [4.54, 0.61, 4.06], [6.1, 4.01, 4.51], [6.88, 1.54, 5.01], [3.77, 4.96, 5.51], [4.56, 2.48, 5.99], [8.46, -0.0, 6.49], [6.9, 3.4, 6.96], [6.13, 0.92, 7.44], [4.56, 4.34, 7.96], [8.47, 1.87, 8.39], [6.92, 5.28, 8.87], [6.14, 2.78, 9.37], [6.96, 0.32, 9.9], [3.82, 3.71, 10.5], [4.61, 1.21, 10.74], [6.24, 4.6, 11.22], [7.03, 2.12, 11.79], [3.33, 6.25, 12.83], [4.68, 2.08, 13.02], [6.02, 6.24, 13.21], [7.11, 2.16, 14.24], [3.12, 4.61, 14.82], [4.76, 1.21, 15.3], [5.55, 3.72, 15.54], [7.12, 0.34, 16.17], [7.92, 2.81, 16.64], [7.1, 5.26, 17.08], [5.58, 1.9, 17.63], [4.8, 4.35, 18.08], [7.92, 0.93, 18.59], [7.15, 3.41, 19.08], [5.6, -0.0, 19.56], [4.81, 2.48, 20.05], [5.6, 4.96, 20.53], [7.17, 1.55, 21.03], [3.27, 4.01, 21.52], [4.82, 0.61, 21.98], [5.63, 3.1, 22.46], [4.84, 5.55, 22.97], [7.98, 2.13, 23.5], [7.19, 4.59, 24.02], [11.55, 4.59, 2.02], [10.75, 2.13, 2.54], [9.2, 5.55, 3.06], [8.42, 3.1, 3.58], [9.23, 0.6, 4.06], [10.78, 4.01, 4.51], [11.56, 1.54, 5.01], [8.45, 4.96, 5.5], [9.25, 2.47, 5.98], [13.13, -0.01, 6.48], [11.59, 3.39, 6.95], [10.81, 0.91, 7.49], [9.24, 4.34, 7.93], [13.15, 1.86, 8.44], [11.6, 5.26, 8.88], [10.81, 2.79, 9.38], [11.59, 0.34, 9.96], [8.48, 3.73, 10.4], [9.25, 1.31, 10.84], [10.79, 4.66, 11.3], [11.71, 2.27, 11.77], [8.39, 5.55, 12.28], [9.41, 3.08, 13.02], [10.45, 5.57, 13.7], [11.7, 2.26, 14.27], [7.9, 4.65, 14.63], [9.45, 1.25, 15.14], [10.21, 3.77, 15.64], [11.82, 0.34, 16.08], [12.6, 2.8, 16.66], [11.82, 5.26, 17.16], [10.26, 1.86, 17.6], [9.48, 4.33, 18.1], [12.6, 0.92, 18.55], [11.83, 3.39, 19.09], [10.29, -0.01, 19.56], [9.49, 2.48, 20.05], [10.28, 4.96, 20.54], [11.86, 1.54, 21.03], [7.96, 4.01, 21.52], [9.51, 0.6, 21.98], [10.31, 3.1, 22.46], [9.53, 5.55, 22.97], [12.67, 2.13, 23.49], [11.87, 4.59, 24.02], [11.7, -1.55, 13.01]]}, "notes_on_the_results": {"doubts": ["For Si as an interstitial, or on a site beside an interstitial Ru atom, at the boundary: its highest hop along [11-2-2] moves 5 atoms at once, by 9.9 Å in all, in a cell only 9.2 Å wide, so its barrier may depend on that width."]}, "run_times": ["search for forms and paths on the learned potential PET-MAD, 30 runs (95 to 157 atoms): 2 to 2,188 s each on 8 vCPUs (AMD EPYC, AMD EPYC 9755, Intel Xeon).", "search for forms and paths on the learned potential PET-MAD, 4 runs (155 to 157 atoms): 22 to 5,510 s each on 16 vCPUs (AMD EPYC, AMD EPYC 9755, Intel Xeon, Intel Xeon 6975P-C).", "force constants on the learned potential PET-MAD, from which DFT's optimiser starts, 21 runs (155 to 157 atoms): 48 to 329 s each on 8 vCPUs (AMD EPYC, AMD EPYC 9755, Intel Xeon).", "r²SCAN relaxations of forms, paths and saddles in the DFT code, 30 runs (155 to 157 atoms): 11 to 282 s each on one H100.", "r²SCAN single point, with a search for lower electronic states, in the DFT code, 18 runs (155 to 157 atoms): 45 to 75 s each on one H100.", "PBEsol stresses of the perfect crystal, for its lattice, in the DFT code (2 atoms): 13 s on 16 vCPUs (AMD EPYC).", "PBEsol single point, with a search for lower electronic states, in the DFT code, 10 runs (155 to 157 atoms): 26 to 44 s each on one H100.", "RPBE stresses of the perfect crystal, for its lattice, in the DFT code (2 atoms): 13 s on 16 vCPUs (AMD EPYC).", "RPBE single point, with a search for lower electronic states, in the DFT code, 9 runs (155 to 157 atoms): 26 to 32 s each on one H100.", "RPBE single point, with a search for lower electronic states, in the DFT code (156 atoms): 25 s on one H200.", "r²SCAN relaxations of forms, paths and saddles in the DFT code, 6 runs (95 to 96 atoms): 190 to 654 s each on 8 vCPUs (AMD EPYC 9755, Intel Xeon 6975P-C).", "r²SCAN single point, with a search for lower electronic states, in the DFT code, 6 runs (95 to 96 atoms): 676 to 1,198 s each on 8 vCPUs (AMD EPYC, AMD EPYC 9755, Intel Xeon 6975P-C).", "PBEsol single point, with a search for lower electronic states, in the DFT code, 4 runs (95 to 96 atoms): 238 to 404 s each on 8 vCPUs (AMD EPYC, AMD EPYC 9755).", "RPBE single point, with a search for lower electronic states, in the DFT code, 4 runs (95 to 96 atoms): 251 to 828 s each on 8 vCPUs (AMD EPYC, AMD EPYC 9755, Intel Xeon Platinum 8488C)."]}